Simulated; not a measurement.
{"material": "P-3m1 SrMg₂Sb₂(0001) on P4/nmm PbClF(001)", "family": "junctions of semiconductors and insulators", "design": {"substrate": "PbClF", "film": "SrMg2Sb2", "fit": 1}, "method": "One abrupt interface between two stoichiometric slabs in vacuum, at 0 K, with the film strained to the substrate. Indices are on the axes of each space group's standard setting. Each crystal was relaxed beforehand in r²SCAN+rVV10 in VASP. The learned potential PET-MAD ranked its faces and endings, and with D3 chose the arrangement, and but for magnetic metals and some other magnets set the film's thinning and inner displacements and each slab's far face, which DFT holds as they are. r²SCAN+rVV10 in our DFT code (PAW, 480 eV, dipole correction) relaxed up to 6 Å on each side of the interface, and the same atoms of each slab alone, for up to three pairs of endings. The values are those of the pair with the highest work of separation less the cost of its two cuts, which is the potential's less what the bare slabs gain in DFT. Band edges are those of the unstrained bulk crystals in HSE06, plus any spin–orbit shift, lined up by the atoms' potentials in each slab's middle, and followed to the interface along any field there. The spin–orbit shifts of PbClF are HSE06's own, on that build. They're how far the whole zone's edges move, against the mean potential, when the coupling is turned on. The spin–orbit shifts of SrMg₂Sb₂ are from r²SCAN in VASP.", "check_against_measurements": {"summary": "The valence offsets were compared with published measurements on 103 pairs, whatever face was measured, and the conduction offsets on 40, many of them derived from measured gaps. They were 0.91 and 0.93 eV off (root mean square). Half of the valence offsets were within 0.38 eV, but 19 missed by over 1 eV, and the worst by 3.9 eV. Sorted afterwards, those with a face that is said to be made neutral by a partly filled plane, or with a warning of a field, did no better than predicting no change, and those with a gap of over 6 eV were about 1.2 eV off. The work and the dipole are unchecked. About a fifth of the library was added after this comparison: most of its magnets, ordered alloys and semimetals, every crystal of over 24 atoms, and those with Pr, Nd or a noble gas.", "properties": {"valence offset": {"bar": "missed, with a mean error in a change of 0.92 eV, against a bar of 0.35 and 1.76 for predicting no change", "least_change_taken_as_resolved": "0.95 eV"}, "conduction offset": {"bar": "missed, with a mean error in a change of 0.70 eV, against a bar of 0.35 and 1.42 for predicting no change", "least_change_taken_as_resolved": "0.95 eV"}}}, "warnings": ["Nothing tests how far the two crystals would react in time, or whether this interface could be grown. Other faces, endings or oxygen contents can give very different values."], "caution": "Some of these results are doubtful; see the notes after them.", "substrate": {"formula": "PbClF", "space_group": "P4/nmm", "lattice_lengths_A": [4.088, 4.088, 7.194], "face": "(001)", "cells_in_the_ending": 1, "outer_planes_before_relaxing": "Cl, Pb at 1.0 Å, F₂ at 2.5 Å", "on_the_relaxed_bare_face": "each element's outermost atom lies at a depth of 0.0 Å for Cl, 1.1 Å for Pb and 2.6 Å for F", "hse06_gap_eV": 4.19, "r2scan_rvv10_gap_without_spin_orbit_coupling_eV": 3.88, "spin_orbit_coupling_included": true, "bare_ionisation_energy_eV": 8.13, "bare_electron_affinity_eV": 3.94}, "film": {"formula": "SrMg2Sb2", "space_group": "P-3m1", "lattice_lengths_A": [4.714, 4.714, 7.824], "face": "(0001)", "cells_in_the_ending": 1, "outer_planes_before_relaxing": "Mg, Sb at 0.9 Å, Sr at 2.9 Å", "on_the_relaxed_bare_face": "each element's outermost atom lies at a depth of 0.0 Å for Mg, 0.5 Å for Sb and 2.6 Å for Sr", "note": "The lattice lengths are the unstrained crystal's, and the bare levels the strained film's.", "hse06_gap_eV": 1.29, "r2scan_rvv10_gap_without_spin_orbit_coupling_eV": 1.3, "spin_orbit_coupling_included": true, "bare_ionisation_energy_eV": 4.28, "bare_electron_affinity_eV": 2.98}, "fit": "5 cells of SrMg₂Sb₂(0001) on 6 of PbClF(001), with [1-100] along [100], in 100.3 Å² and 183 atoms; the film is strained by +4.1% and +0.1% in the plane and −1.2% along its normal", "values": {"valence_offset_eV": 3.71, "conduction_offset_eV": 0.82, "work_of_separation_J_per_m2": 0.48, "shortest_distance_across_A": 2.51, "interface_dipole_eV": -0.15, "alignment": "staggered (type II), with the lower conduction edge in PbClF and the higher valence edge in SrMg₂Sb₂"}, "standard_errors": {}, "definitions": {"valence_offset_eV": "The film's valence edge less the substrate's.", "conduction_offset_eV": "The film's conduction edge less the substrate's.", "work_of_separation_J_per_m2": "The energy to part the interface into two relaxed slabs, with the film still strained.", "shortest_distance_across_A": "The shortest distance between an atom of the substrate and one of the film.", "interface_dipole_eV": "How far joining raises the film's levels against the substrate's, from where a common vacuum level puts them."}, "search": ["the learned potential PET-MAD, with D3's dispersion, relaxed 32 placings, and has a work of separation of 0.50 J/m² for this one", "PbClF ends, before relaxing and in one cell of its face, in Cl, Pb at 1.0 Å, F₂ at 2.5 Å", "SrMg₂Sb₂ ends, before relaxing and in one cell of its face, in Mg, Sb at 0.9 Å, Sr at 2.9 Å"], "other_endings": [], "bonding": "shortest distance across 2.51 Å (Mg–Cl, the film's atom first); contacts within 1.17 times their covalent radii and 0.7 Å of both atoms' shortest: Mg–Cl 4.0 per nm² at 2.51–2.60 Å, Sb–Pb 1.0 per nm² at 3.10 Å", "structure": {"cell_A": [[-8.175, 0.0, 0.0], [-4.088, -12.263, 0.0], [0.0, 0.0, 56.0]], "symbols": "Cl Pb F F Pb Cl Cl Pb F F Pb Cl Cl Pb F F Pb Cl Cl Pb F F Pb Cl Cl Pb F F Pb Cl Cl Pb F F Pb Cl Cl Pb F F Pb Cl Cl Pb F F Pb Cl Cl Pb F F Pb Cl Cl Pb F F Pb Cl Cl Pb F F Pb Cl Cl Pb F F Pb Cl Cl Pb F F Pb Cl Cl Pb F F Pb Cl Cl Pb F F Pb Cl Cl Pb F F Pb Cl Cl Pb F F Pb Cl Cl Pb F F Pb Cl Mg Sb Sr Sb Mg Mg Sb Sr Sb Mg Mg Sb Sr Sb Mg Mg Sb Sr Sb Mg Mg Sb Sr Sb Mg Mg Sb Sr Sb Mg Mg Sb Sr Sb Mg Mg Sb Sr Sb Mg Mg Sb Sr Sb Mg Mg Sb Sr Sb Mg Mg Sb Sr Sb Mg Mg Sb Sr Sb Mg Mg Sb Sr Sb Mg Mg Sb Sr Sb Mg Mg Sb Sr Sb Mg", "substrate_atoms": 108, "positions_from_the_learned_potential_A": [[-6.13, -8.17, 6.52], [-8.18, -6.14, 7.61], [-8.17, -8.17, 9.11], [-6.13, -6.13, 9.1], [-6.13, -8.17, 10.59], [-8.18, -6.13, 11.66], [-6.13, -8.18, 13.8], [-8.18, -6.13, 14.84], [-8.18, -8.18, 16.32], [-6.13, -6.13, 16.32], [-6.13, -8.18, 17.8], [-8.18, -6.13, 18.85], [-6.13, -8.18, 20.99], [-8.19, -6.16, 21.91], [-8.2, -8.13, 23.56], [-6.12, -6.13, 23.54], [-6.1, -8.23, 24.93], [-8.14, -5.91, 26.28], [-6.13, -4.08, 6.52], [-8.18, -2.05, 7.61], [-8.17, -4.08, 9.11], [-6.13, -2.04, 9.1], [-6.13, -4.09, 10.59], [-8.18, -2.04, 11.66], [-6.13, -4.09, 13.8], [-8.18, -2.04, 14.84], [-8.18, -4.09, 16.32], [-6.13, -2.04, 16.32], [-6.13, -4.09, 17.8], [-8.18, -2.04, 18.85], [-6.13, -4.09, 20.99], [-8.23, -2.0, 22.03], [-8.15, -4.11, 23.54], [-6.12, -2.08, 23.58], [-6.16, -4.14, 24.9], [-8.22, -2.04, 26.12], [-10.21, -8.17, 6.52], [-4.09, -6.14, 7.61], [-4.09, -8.17, 9.11], [-10.22, -6.13, 9.1], [-10.22, -8.17, 10.59], [-4.09, -6.13, 11.66], [-10.22, -8.18, 13.8], [-4.09, -6.13, 14.84], [-4.09, -8.18, 16.32], [-2.04, -6.13, 16.32], [-10.22, -8.18, 17.8], [-4.09, -6.13, 18.85], [-10.22, -8.18, 20.99], [-4.1, -6.1, 21.91], [-4.06, -8.15, 23.54], [-10.21, -6.13, 23.54], [-10.25, -8.13, 24.9], [-4.05, -6.36, 26.29], [-2.04, -4.08, 6.52], [-4.09, -2.05, 7.61], [-4.09, -4.08, 9.11], [-2.04, -2.04, 9.1], [-2.04, -4.09, 10.59], [-4.09, -2.04, 11.66], [-2.04, -4.09, 13.8], [-4.09, -2.04, 14.84], [-4.09, -4.09, 16.32], [-2.04, -2.04, 16.32], [-2.04, -4.09, 17.8], [-4.09, -2.04, 18.85], [-2.04, -4.09, 20.99], [-4.06, -1.99, 22.06], [-4.11, -4.13, 23.56], [-2.05, -2.16, 23.48], [-2.01, -4.03, 24.92], [-4.09, -2.24, 26.26], [-6.13, -12.26, 6.52], [-8.18, -10.23, 7.61], [-8.17, -12.26, 9.11], [-6.13, -10.22, 9.1], [-6.13, -12.26, 10.59], [-8.18, -10.22, 11.66], [-2.04, 0.0, 13.8], [-8.18, -10.22, 14.84], [-4.09, 0.0, 16.32], [-6.13, -10.22, 16.32], [-2.04, 0.0, 17.8], [-8.18, -10.22, 18.85], [-2.04, 0.0, 20.99], [-8.15, -10.28, 22.06], [-8.32, -12.26, 23.53], [-6.14, -10.1, 23.48], [-2.09, -0.0, 26.16], [-8.18, -10.04, 26.25], [-10.21, -12.26, 6.52], [-4.09, -10.23, 7.61], [-4.09, -12.26, 9.11], [-10.22, -10.22, 9.1], [-10.22, -12.26, 10.59], [-4.09, -10.22, 11.66], [-6.13, 0.0, 13.8], [-4.09, -10.22, 14.84], [0.0, 0.0, 16.32], [-10.22, -10.22, 16.32], [-6.13, 0.0, 17.8], [-4.09, -10.22, 18.85], [-6.13, 0.0, 20.99], [-4.15, -10.27, 22.03], [-8.04, -0.0, 23.47], [-10.21, -10.19, 23.58], [-6.2, -0.0, 24.86], [-4.14, -10.22, 26.11], [-6.5, -7.38, 49.48], [-7.84, -4.93, 48.97], [-5.13, -4.93, 46.89], [-6.48, -7.38, 44.93], [-7.82, -4.93, 44.06], [-6.5, -7.38, 42.04], [-7.84, -4.93, 41.17], [-5.12, -4.93, 39.19], [-6.48, -7.38, 37.2], [-7.82, -4.93, 36.33], [-6.5, -7.38, 34.31], [-7.84, -4.93, 33.44], [-5.12, -4.95, 31.46], [-6.47, -7.41, 29.54], [-7.87, -5.05, 28.7], [-10.59, -9.84, 49.48], [-3.75, -7.39, 48.97], [-9.21, -7.39, 46.89], [-10.57, -9.84, 44.93], [-3.73, -7.38, 44.06], [-10.59, -9.84, 42.04], [-3.75, -7.38, 41.17], [-9.2, -7.39, 39.19], [-10.57, -9.84, 37.2], [-3.73, -7.38, 36.33], [-10.59, -9.84, 34.31], [-3.75, -7.38, 33.44], [-9.21, -7.37, 31.45], [-10.58, -9.77, 29.54], [-3.79, -7.25, 28.7], [-6.5, -2.48, 49.48], [-7.84, -0.03, 48.97], [-5.13, -0.03, 46.89], [-6.48, -2.48, 44.93], [-7.82, -0.03, 44.06], [-6.5, -2.48, 42.04], [-7.84, -0.03, 41.17], [-5.12, -0.03, 39.19], [-6.48, -2.48, 37.2], [-7.82, -0.03, 36.33], [-6.5, -2.48, 34.31], [-7.84, -0.03, 33.44], [-5.12, -0.02, 31.46], [-6.49, -2.53, 29.55], [-7.7, -0.03, 28.97], [-2.42, -0.03, 49.48], [-7.84, -9.84, 48.97], [-5.13, -9.84, 46.89], [-2.4, -0.03, 44.93], [-7.82, -9.84, 44.06], [-2.41, -0.03, 42.04], [-7.84, -9.84, 41.17], [-5.12, -9.84, 39.19], [-2.4, -0.03, 37.2], [-7.82, -9.84, 36.33], [-2.41, -0.03, 34.31], [-7.84, -9.84, 33.44], [-5.1, -9.77, 31.45], [-2.36, -0.02, 29.24], [-7.89, -9.73, 28.74], [-2.42, -4.93, 49.48], [-3.75, -2.48, 48.97], [-1.04, -2.48, 46.89], [-2.4, -4.93, 44.93], [-3.73, -2.48, 44.06], [-2.41, -4.93, 42.04], [-3.75, -2.48, 41.17], [-1.03, -2.48, 39.19], [-2.4, -4.93, 37.2], [-3.73, -2.48, 36.33], [-2.41, -4.93, 34.31], [-3.75, -2.48, 33.44], [-1.01, -2.55, 31.45], [-2.38, -4.9, 29.54], [-3.81, -2.57, 28.74]], "relaxed_positions_A": [[-6.13, -8.17, 6.52], [-8.18, -6.14, 7.61], [-8.17, -8.17, 9.11], [-6.13, -6.13, 9.1], [-6.13, -8.17, 10.59], [-8.18, -6.13, 11.66], [-6.13, -8.18, 13.8], [-8.18, -6.13, 14.84], [-8.18, -8.18, 16.32], [-6.13, -6.13, 16.32], [-6.13, -8.18, 17.8], [-8.18, -6.13, 18.85], [-6.13, -8.18, 20.99], [-8.18, -6.15, 21.96], [-8.2, -8.13, 23.54], [-6.13, -6.13, 23.52], [-6.11, -8.2, 24.95], [-8.15, -5.96, 26.16], [-6.13, -4.08, 6.52], [-8.18, -2.05, 7.61], [-8.17, -4.08, 9.11], [-6.13, -2.04, 9.1], [-6.13, -4.09, 10.59], [-8.18, -2.04, 11.66], [-6.13, -4.09, 13.8], [-8.18, -2.04, 14.84], [-8.18, -4.09, 16.32], [-6.13, -2.04, 16.32], [-6.13, -4.09, 17.8], [-8.18, -2.04, 18.85], [-6.13, -4.09, 20.99], [-8.23, -2.01, 22.08], [-8.15, -4.12, 23.53], [-6.12, -2.08, 23.57], [-6.15, -4.13, 24.92], [-8.24, -2.05, 26.0], [-10.21, -8.17, 6.52], [-4.09, -6.14, 7.61], [-4.09, -8.17, 9.11], [-10.22, -6.13, 9.1], [-10.22, -8.17, 10.59], [-4.09, -6.13, 11.66], [-10.22, -8.18, 13.8], [-4.09, -6.13, 14.84], [-4.09, -8.18, 16.32], [-2.04, -6.13, 16.32], [-10.22, -8.18, 17.8], [-4.09, -6.13, 18.85], [-10.22, -8.18, 20.99], [-4.09, -6.11, 21.96], [-4.06, -8.15, 23.52], [-10.22, -6.14, 23.52], [-10.24, -8.14, 24.91], [-4.06, -6.31, 26.17], [-2.04, -4.08, 6.52], [-4.09, -2.05, 7.61], [-4.09, -4.08, 9.11], [-2.04, -2.04, 9.1], [-2.04, -4.09, 10.59], [-4.09, -2.04, 11.66], [-2.04, -4.09, 13.8], [-4.09, -2.04, 14.84], [-4.09, -4.09, 16.32], [-2.04, -2.04, 16.32], [-2.04, -4.09, 17.8], [-4.09, -2.04, 18.85], [-2.04, -4.09, 20.99], [-4.06, -1.99, 22.09], [-4.12, -4.14, 23.54], [-2.06, -2.17, 23.48], [-2.02, -4.07, 24.95], [-4.08, -2.2, 26.14], [-6.13, -12.26, 6.52], [-8.18, -10.23, 7.61], [-8.17, -12.26, 9.11], [-6.13, -10.22, 9.1], [-6.13, -12.26, 10.59], [-8.18, -10.22, 11.66], [-2.04, 0.0, 13.8], [-8.18, -10.22, 14.84], [-4.09, 0.0, 16.32], [-6.13, -10.22, 16.32], [-2.04, 0.0, 17.8], [-8.18, -10.22, 18.85], [-2.04, 0.0, 20.99], [-8.14, -10.27, 22.09], [-8.32, -12.26, 23.52], [-6.15, -10.09, 23.47], [-2.09, -0.0, 26.0], [-8.17, -10.08, 26.13], [-10.21, -12.26, 6.52], [-4.09, -10.23, 7.61], [-4.09, -12.26, 9.11], [-10.22, -10.22, 9.1], [-10.22, -12.26, 10.59], [-4.09, -10.22, 11.66], [-6.13, 0.0, 13.8], [-4.09, -10.22, 14.84], [0.0, 0.0, 16.32], [-10.22, -10.22, 16.32], [-6.13, 0.0, 17.8], [-4.09, -10.22, 18.85], [-6.13, 0.0, 20.99], [-4.14, -10.25, 22.08], [-8.03, -0.0, 23.47], [-10.21, -10.2, 23.58], [-6.19, -0.0, 24.89], [-4.16, -10.22, 26.0], [-6.49, -7.38, 49.38], [-7.82, -4.93, 48.87], [-5.11, -4.93, 46.79], [-6.46, -7.38, 44.83], [-7.8, -4.92, 43.96], [-6.48, -7.38, 41.94], [-7.82, -4.92, 41.07], [-5.1, -4.93, 39.09], [-6.46, -7.38, 37.1], [-7.8, -4.92, 36.23], [-6.48, -7.38, 34.21], [-7.82, -4.92, 33.34], [-5.1, -4.94, 31.35], [-6.45, -7.42, 29.35], [-7.84, -5.04, 28.57], [-10.57, -9.83, 49.38], [-3.73, -7.38, 48.87], [-9.19, -7.38, 46.79], [-10.55, -9.83, 44.83], [-3.71, -7.38, 43.96], [-10.57, -9.83, 41.94], [-3.73, -7.38, 41.07], [-9.19, -7.38, 39.09], [-10.55, -9.83, 37.1], [-3.71, -7.38, 36.23], [-10.57, -9.83, 34.21], [-3.73, -7.38, 33.34], [-9.18, -7.36, 31.35], [-10.56, -9.77, 29.36], [-3.75, -7.26, 28.57], [-6.49, -2.47, 49.38], [-7.82, -0.02, 48.87], [-5.11, -0.02, 46.79], [-6.46, -2.47, 44.83], [-7.8, -0.02, 43.96], [-6.48, -2.47, 41.94], [-7.82, -0.02, 41.07], [-5.1, -0.02, 39.09], [-6.46, -2.47, 37.1], [-7.8, -0.02, 36.23], [-6.48, -2.47, 34.21], [-7.82, -0.02, 33.34], [-5.08, -0.02, 31.37], [-6.47, -2.54, 29.37], [-7.68, -0.02, 28.84], [-2.4, -0.02, 49.38], [-7.82, -9.83, 48.87], [-5.11, -9.83, 46.79], [-2.38, -0.02, 44.83], [-7.8, -9.83, 43.96], [-2.39, -0.02, 41.94], [-7.82, -9.83, 41.07], [-5.1, -9.83, 39.09], [-2.38, -0.02, 37.1], [-7.8, -9.83, 36.23], [-2.39, -0.02, 34.21], [-7.82, -9.83, 33.34], [-5.08, -9.76, 31.36], [-2.34, -0.01, 29.08], [-7.87, -9.75, 28.61], [-2.4, -4.92, 49.38], [-3.73, -2.47, 48.87], [-1.02, -2.47, 46.79], [-2.38, -4.92, 44.83], [-3.71, -2.47, 43.96], [-2.39, -4.92, 41.94], [-3.73, -2.47, 41.07], [-1.01, -2.47, 39.09], [-2.38, -4.92, 37.1], [-3.71, -2.47, 36.23], [-2.39, -4.92, 34.21], [-3.73, -2.47, 33.34], [-0.99, -2.54, 31.36], [-2.36, -4.88, 29.36], [-3.78, -2.54, 28.61]], "largest_force_eV_per_A": 0.03}, "notes_on_the_results": {"warnings": ["The crystals have begun to react or mix, and the values include that. These atoms have lost at least half of their shortest bonds to their own crystal, and are bonded to the other: 1 Pb of PbClF (from F to Sb).", "The comparison with measurements had no search of the whole zone, and took every spin–orbit shift from r²SCAN, so it doesn't test how the edges of PbClF are found here."]}, "run_times": ["structure search with the learned potential PET-MAD and D3 (183 atoms): 422 s on 16 vCPUs (Intel Xeon).", "r²SCAN+rVV10 potentials and edges of a bulk crystal in our DFT code, 2 runs (5 to 6 atoms): 6 s each on 16 vCPUs (AMD EPYC).", "HSE06 band edges of a bulk crystal in our DFT code, 2 runs (5 to 6 atoms): 7 to 12 s each on 16 vCPUs (AMD EPYC).", "r²SCAN+rVV10 relaxation of a slab in our DFT code, 3 runs (75 to 183 atoms): 99 to 1,431 s each on 16 vCPUs (Intel Xeon).", "r²SCAN+rVV10 single point of a slab in our DFT code, 3 runs (75 to 183 atoms): 108 to 442 s each on 16 vCPUs (Intel Xeon).", "HSE06 band edges of PbClF, at listed points and over the zone, in our DFT code (6 atoms): 9 s on 16 vCPUs (AMD EPYC).", "HSE06 band edges of PbClF over the zone, without and with spin–orbit coupling, each started from r²SCAN, in our DFT code (6 atoms): 44 s on 16 vCPUs (Intel Xeon).", "HSE06 band edges of SrMg₂Sb₂, at listed points and over the zone, in our DFT code (5 atoms): 20 s on 16 vCPUs (Intel Xeon)."]}